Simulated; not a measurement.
{"material": "Pn-3m SiC₂N₄(110) on F-43m InSb(110)", "family": "junctions of semiconductors and insulators", "design": {"substrate": "InSb", "film": "SiC2N4", "fit": 1}, "method": "One abrupt interface between two stoichiometric slabs in vacuum, at 0 K, with the film strained to the substrate. Indices are on the axes of each space group's standard setting. Each crystal was relaxed beforehand in r²SCAN+rVV10 in VASP. The learned potential PET-MAD ranked its faces and endings, and with D3 chose the arrangement, and but for magnetic metals and some other magnets set the film's thinning and inner displacements and each slab's far face, which DFT holds as they are. r²SCAN+rVV10 in our DFT code (PAW, 480 eV, dipole correction) relaxed up to 6 Å on each side of the interface, and the same atoms of each slab alone, for up to three pairs of endings. The values are those of the pair with the highest work of separation less the cost of its two cuts, which is the potential's less what the bare slabs gain in DFT. That pair's bare substrate is then looked up in a table, made once beforehand, of the slabs that this library's calculations relaxed for the same cut of that face. The lowest in the same cell and on the same k-mesh is taken, unless one on another mesh, or in a smaller cell that tiles this one, is clearly lower. Any with more paired anions is passed over. Here that gives none that is over 0.05 J/m² lower than the search's own. The bare film is the search's own, and may not be its lowest. The film is then joined to the relaxed bare substrate again, as it is wherever under 0.5 J/m² of work is left. On that build the new cell ends 0.21 J/m² below the first, so it's reported, and its positions from the learned potential are that placing's. The single points of both bare slabs are then that build's too, as are the bulk runs that line the slabs up. HSE06's edges are from an earlier build, and keep the places that they have there against the middle of r²SCAN+rVV10's gap. Band edges are those of the unstrained bulk crystals in HSE06, plus any spin–orbit shift, lined up by the atoms' potentials in each slab's middle, and followed to the interface along any field there. The spin–orbit shifts of InSb are HSE06's own, on that build. They're how far the whole zone's edges move, against the mean potential, when the coupling is turned on.", "check_against_measurements": {"summary": "The valence offsets were compared with published measurements on 103 pairs, whatever face was measured, and the conduction offsets on 40, many of them derived from measured gaps. They were 0.91 and 0.93 eV off (root mean square). Half of the valence offsets were within 0.38 eV, but 19 missed by over 1 eV, and the worst by 3.9 eV. Sorted afterwards, those with a face that is said to be made neutral by a partly filled plane, or with a warning of a field, did no better than predicting no change, and those with a gap of over 6 eV were about 1.2 eV off. The work and the dipole are unchecked. About a fifth of the library was added after this comparison: most of its magnets, ordered alloys and semimetals, every crystal of over 24 atoms, and those with Pr, Nd or a noble gas.", "properties": {"valence offset": {"bar": "missed, with a mean error in a change of 0.92 eV, against a bar of 0.35 and 1.76 for predicting no change", "least_change_taken_as_resolved": "0.95 eV"}, "conduction offset": {"bar": "missed, with a mean error in a change of 0.70 eV, against a bar of 0.35 and 1.42 for predicting no change", "least_change_taken_as_resolved": "0.95 eV"}}}, "known_limit": "Our DFT code often warns that a k-mesh, which is shifted off Γ, lacks the crystal's symmetry. For 107 bulk crystals with that warning, the HSE06 gaps were within 0.1 eV of VASP's. Its effect on the slabs is untested.", "warnings": ["Nothing tests how far the two crystals would react in time, or whether this interface could be grown. Other faces, endings or oxygen contents can give very different values."], "caution": "Some of these results are doubtful; see the notes after them.", "substrate": {"formula": "InSb", "space_group": "F-43m", "lattice_lengths_A": [6.528, 6.528, 6.528], "face": "(110)", "cells_in_the_ending": 1, "outer_planes_before_relaxing": "InSb, InSb at 2.3 Å", "on_the_relaxed_bare_face": "each element's outermost atom lies at a depth of 0.0 Å for Sb and 0.8 Å for In", "hse06_gap_eV": 0.06, "r2scan_rvv10_gap_without_spin_orbit_coupling_eV": 0.1, "spin_orbit_coupling_included": true, "bare_ionisation_energy_eV": 4.57, "bare_electron_affinity_eV": 4.51}, "film": {"formula": "SiC2N4", "space_group": "Pn-3m", "lattice_lengths_A": [6.639, 6.639, 6.639], "face": "(110)", "cells_in_the_ending": 1, "outer_planes_before_relaxing": "N, C at 1.0 Å, N at 2.0 Å (the cut goes through a plane of N₂, and leaves it partly filled, with N)", "on_the_relaxed_bare_face": "each element's outermost atom lies at a depth of 0.0 Å for N, 0.1 Å for C and 0.8 Å for Si", "note": "The lattice lengths are the unstrained crystal's, and the bare levels the strained film's.", "hse06_gap_eV": 5.56, "r2scan_rvv10_gap_without_spin_orbit_coupling_eV": 4.79, "spin_orbit_coupling_included": false, "bare_ionisation_energy_eV": null, "bare_electron_affinity_eV": null}, "fit": "1 cell of SiC₂N₄(110) on 2 of InSb(110), with [001] along [001], in 60.3 Å² and 96 atoms; the film is strained by −1.7% and −1.7% in the plane and +2.7% along its normal", "values": {"valence_offset_eV": null, "conduction_offset_eV": null, "work_of_separation_J_per_m2": null, "shortest_distance_across_A": 3.51, "interface_dipole_eV": null, "alignment": null}, "standard_errors": {}, "definitions": {"valence_offset_eV": "The film's valence edge less the substrate's.", "conduction_offset_eV": "The film's conduction edge less the substrate's.", "work_of_separation_J_per_m2": "The energy to part the interface into two relaxed slabs, with the film still strained.", "shortest_distance_across_A": "The shortest distance between an atom of the substrate and one of the film.", "interface_dipole_eV": "How far joining raises the film's levels against the substrate's, from where a common vacuum level puts them."}, "search": ["InSb ends, before relaxing and in one cell of its face, in InSb, InSb at 2.3 Å", "SiC₂N₄ ends, before relaxing and in one cell of its face, in N, C at 1.0 Å, N at 2.0 Å (the cut goes through a plane of N₂, and leaves it partly filled, with N)"], "other_endings": [], "bonding": "shortest distance across 3.51 Å (N–Sb, the film's atom first); contacts within 1.17 times their covalent radii and 0.7 Å of both atoms' shortest: none", "structure": {"cell_A": [[0.0, 6.528, 0.0], [-9.231, 0.0, 0.0], [0.0, 0.0, 56.0]], "symbols": "In Sb In Sb In Sb In Sb In Sb In Sb In Sb In Sb In Sb In Sb In Sb In Sb In Sb In Sb In Sb In Sb In Sb In Sb In Sb In Sb N C N Si Si C C N N N N N N C C N N Si Si C C N N N N N N C C N N Si Si C C N N N N N N C C N N Si Si C C N N N N N C N", "substrate_atoms": 40, "positions_from_the_learned_potential_A": [[-2.31, 3.73, 7.54], [-4.62, 5.1, 6.72], [-4.61, 6.47, 9.22], [-2.3, 1.58, 9.32], [-2.31, 3.26, 11.59], [-4.62, 4.9, 11.59], [-4.62, 0.0, 13.9], [-2.31, 1.63, 13.9], [-2.31, 3.26, 16.21], [-4.62, 4.9, 16.21], [-4.62, 0.0, 18.51], [-2.31, 1.63, 18.51], [-2.31, 3.26, 20.82], [-4.62, 4.9, 20.82], [-4.62, 0.0, 23.13], [-2.31, 1.63, 23.13], [-2.32, 3.2, 25.51], [-4.62, 4.84, 25.41], [-4.63, 0.47, 27.19], [-2.32, 1.84, 28.02], [-6.93, 3.73, 7.54], [-9.23, 5.1, 6.72], [-9.22, 6.47, 9.22], [-6.92, 1.58, 9.32], [-6.92, 3.26, 11.59], [0.0, 4.9, 11.59], [0.0, 0.0, 13.9], [-6.92, 1.63, 13.9], [-6.92, 3.26, 16.21], [0.0, 4.9, 16.21], [0.0, 0.0, 18.51], [-6.92, 1.63, 18.51], [-6.92, 3.26, 20.82], [0.0, 4.9, 20.82], [0.0, 0.0, 23.13], [-6.92, 1.63, 23.13], [-6.93, 3.2, 25.51], [-0.01, 4.84, 25.41], [-0.01, 0.47, 27.19], [-6.94, 1.84, 28.02], [-5.84, 4.31, 49.28], [-6.21, 3.79, 48.28], [-6.62, 3.23, 47.23], [-6.62, 2.4, 45.86], [-1.93, 6.26, 44.88], [-4.01, 1.17, 45.62], [-8.68, 0.45, 45.43], [-2.79, 0.88, 45.7], [-5.12, 1.54, 45.55], [-0.31, 6.19, 44.96], [-7.8, 1.12, 45.82], [-2.74, 5.11, 44.0], [-6.97, 3.25, 44.45], [-2.21, 4.27, 43.25], [-6.61, 3.89, 43.5], [-1.79, 3.43, 42.54], [-6.26, 4.52, 42.54], [-1.75, 2.43, 41.2], [-6.34, 5.53, 41.2], [-8.65, 0.72, 41.2], [-4.04, 0.71, 41.2], [-7.69, 0.02, 41.24], [-0.4, 1.42, 41.17], [-4.95, 6.46, 41.18], [-3.13, 1.49, 41.22], [-6.32, 4.54, 39.85], [-1.83, 3.44, 39.86], [-6.36, 3.98, 38.79], [-1.74, 3.97, 38.78], [-6.41, 3.43, 37.72], [-1.64, 4.52, 37.72], [-6.37, 2.43, 36.38], [-1.73, 5.53, 36.38], [-4.04, 0.72, 36.38], [-8.66, 0.71, 36.38], [-3.07, 0.02, 36.42], [-5.01, 1.42, 36.35], [-0.34, 6.46, 36.36], [-7.75, 1.49, 36.4], [-1.8, 4.58, 34.99], [-6.35, 3.38, 35.0], [-2.17, 3.82, 34.15], [-6.25, 4.1, 34.05], [-2.57, 3.05, 33.3], [-6.1, 4.84, 33.1], [-1.99, 2.21, 31.95], [-6.85, 5.77, 31.92], [-9.05, 0.68, 32.47], [-4.45, 0.78, 31.28], [-7.86, 0.46, 32.57], [-1.01, 0.89, 32.42], [-5.48, 0.1, 31.22], [-3.44, 1.48, 31.27], [-0.84, 3.32, 31.18], [-9.05, 4.0, 31.2], [-8.03, 4.69, 31.15]], "relaxed_positions_A": [[-2.31, 3.73, 7.54], [-4.62, 5.1, 6.72], [-4.61, 6.47, 9.22], [-2.3, 1.58, 9.32], [-2.31, 3.26, 11.59], [-4.62, 4.9, 11.59], [-4.62, 0.0, 13.9], [-2.31, 1.63, 13.9], [-2.31, 3.26, 16.21], [-4.62, 4.9, 16.21], [-4.62, 0.0, 18.51], [-2.31, 1.63, 18.51], [-2.31, 3.26, 20.82], [-4.62, 4.9, 20.82], [-4.62, 0.0, 23.13], [-2.31, 1.63, 23.13], [-2.31, 3.2, 25.5], [-4.63, 4.85, 25.42], [-4.63, 0.45, 27.23], [-2.31, 1.84, 27.99], [-6.93, 3.73, 7.54], [-9.23, 5.1, 6.72], [-9.22, 6.47, 9.22], [-6.92, 1.58, 9.32], [-6.92, 3.26, 11.59], [0.0, 4.9, 11.59], [0.0, 0.0, 13.9], [-6.92, 1.63, 13.9], [-6.92, 3.26, 16.21], [0.0, 4.9, 16.21], [0.0, 0.0, 18.51], [-6.92, 1.63, 18.51], [-6.92, 3.26, 20.82], [0.0, 4.9, 20.82], [0.0, 0.0, 23.13], [-6.92, 1.63, 23.13], [-6.93, 3.18, 25.53], [0.0, 4.84, 25.41], [0.0, 0.46, 27.2], [-6.94, 1.85, 28.05], [-5.84, 4.29, 49.26], [-6.21, 3.77, 48.26], [-6.62, 3.22, 47.2], [-6.62, 2.38, 45.84], [-1.93, 6.24, 44.86], [-4.0, 1.16, 45.6], [-8.68, 0.43, 45.41], [-2.79, 0.86, 45.68], [-5.11, 1.52, 45.53], [-0.31, 6.17, 44.93], [-7.8, 1.1, 45.8], [-2.74, 5.09, 43.97], [-6.97, 3.23, 44.43], [-2.21, 4.25, 43.23], [-6.61, 3.87, 43.48], [-1.79, 3.41, 42.52], [-6.26, 4.5, 42.51], [-1.75, 2.41, 41.17], [-6.34, 5.51, 41.18], [-8.65, 0.7, 41.18], [-4.04, 0.69, 41.18], [-7.68, 0.0, 41.22], [-0.4, 1.4, 41.14], [-4.95, 6.44, 41.16], [-3.13, 1.47, 41.19], [-6.31, 4.52, 39.83], [-1.83, 3.42, 39.83], [-6.35, 3.96, 38.76], [-1.73, 3.95, 38.76], [-6.4, 3.41, 37.7], [-1.64, 4.5, 37.69], [-6.36, 2.41, 36.35], [-1.72, 5.51, 36.36], [-4.04, 0.7, 36.36], [-8.66, 0.69, 36.36], [-3.07, 0.0, 36.4], [-5.01, 1.4, 36.32], [-0.34, 6.44, 36.34], [-7.74, 1.47, 36.37], [-1.79, 4.57, 34.97], [-6.34, 3.36, 34.98], [-2.18, 3.81, 34.13], [-6.27, 4.11, 34.05], [-2.59, 3.05, 33.28], [-6.13, 4.87, 33.12], [-1.99, 2.21, 31.93], [-6.85, 5.78, 31.9], [-9.04, 0.7, 32.45], [-4.46, 0.77, 31.29], [-7.85, 0.49, 32.54], [-1.0, 0.9, 32.41], [-5.47, 0.07, 31.19], [-3.45, 1.46, 31.3], [-0.84, 3.34, 31.19], [-9.05, 4.02, 31.19], [-8.02, 4.7, 31.12]], "largest_force_eV_per_A": 0.052}, "notes_on_the_results": {"warnings": ["Spin–orbit coupling may close or invert InSb's gap, so its edges may be out by a few tenths of an eV.", "The slab of SiC₂N₄ carries a field. The values are less sure for that.", "Alone, the slab of SiC₂N₄ has states deep in its gap, as a face that isn't fully reconstructed does. Its bare levels, the dipole and the work may therefore be far from a real surface's, and so may the line-up where the crystals hardly bond.", "The joined cell has rearranged, moving an atom of N in SiC₂N₄ by 3.4 Å, and another search could end elsewhere.", "Alone, the slab of SiC₂N₄ has rearranged, moving an atom of N by 3.4 Å, much as in the joined cell. Its bare levels are that slab's, and the work is measured against it.", "The comparison with measurements had each search's own bare slabs and joined cell, so it doesn't test a work that is found this way.", "The comparison with measurements had no search of the whole zone, and took every spin–orbit shift from r²SCAN, so it doesn't test how the edges of InSb are found here."], "why_null": "Values of bare_ionisation_energy_eV, bare_electron_affinity_eV, valence_offset_eV, conduction_offset_eV, work_of_separation_J_per_m2, interface_dipole_eV and alignment that aren't known to be sound are left out."}, "run_times": ["structure search with the learned potential PET-MAD and D3 (96 atoms): 411 s on 16 vCPUs (Intel Xeon).", "r²SCAN+rVV10 potentials and edges of a bulk crystal in our DFT code, 2 runs (2 to 14 atoms): 5 s each on 16 vCPUs (AMD EPYC).", "HSE06 band edges of a bulk crystal in our DFT code, 2 runs (2 to 14 atoms): 6 to 7 s each on 16 vCPUs (AMD EPYC).", "r²SCAN+rVV10 relaxation of a slab in our DFT code, 3 runs (40 to 96 atoms): 57 to 368 s each on 16 vCPUs (AMD EPYC).", "r²SCAN+rVV10 single point of a slab in our DFT code, 3 runs (40 to 96 atoms): 23 to 92 s each on 16 vCPUs (AMD EPYC).", "r²SCAN+rVV10 single point of a slab in our DFT code, 4 runs (40 to 96 atoms): 37 to 208 s each on 8 vCPUs (Intel Xeon).", "potentials and band edges of a bulk crystal in our DFT code, in r²SCAN+rVV10, 2 runs (2 to 14 atoms): 5 s each on 16 vCPUs (AMD EPYC).", "search of a film's placings with the learned potential PET-MAD and D3 (96 atoms): 53 s on 16 vCPUs (Intel Xeon).", "r²SCAN+rVV10 relaxation of a slab in our DFT code (96 atoms): 165 s on 16 vCPUs (AMD EPYC).", "HSE06 band edges of InSb, at listed points and over the zone, in our DFT code (2 atoms): 8 s on 16 vCPUs (AMD EPYC).", "HSE06 band edges of InSb over the zone, without and with spin–orbit coupling, each started from r²SCAN, in our DFT code (2 atoms): 74 s on 16 vCPUs (Intel Xeon).", "HSE06 band edges of SiC₂N₄, at listed points and over the zone, in our DFT code (14 atoms): 13 s on 16 vCPUs (AMD EPYC)."]}